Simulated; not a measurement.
{"material": "C2/m Sc₂Si₂O₇(010) on Pnma SnS(100)", "family": "junctions of semiconductors and insulators", "design": {"substrate": "SnS", "film": "Sc2Si2O7", "fit": 1}, "method": "One abrupt interface between two stoichiometric slabs in vacuum, at 0 K, with the film strained to the substrate. Indices are on the axes of each space group's standard setting. Each crystal was relaxed beforehand in r²SCAN+rVV10 in VASP. The learned potential PET-MAD ranked its faces and endings, and with D3 chose the arrangement, and but for magnetic metals and some other magnets set the film's thinning and inner displacements and each slab's far face, which DFT holds as they are. r²SCAN+rVV10 in our DFT code (PAW, 480 eV, dipole correction) relaxed up to 6 Å on each side of the interface, and the same atoms of each slab alone, for up to three pairs of endings. The values are those of the pair with the highest work of separation less the cost of its two cuts, which is the potential's less what the bare slabs gain in DFT. Band edges are those of the unstrained bulk crystals in HSE06, plus any spin–orbit shift from r²SCAN in VASP, lined up by the atoms' potentials in each slab's middle, and followed to the interface along any field there.", "check_against_measurements": {"summary": "The valence offsets were compared with published measurements on 103 pairs, whatever face was measured, and the conduction offsets on 40, many of them derived from measured gaps. They were 0.91 and 0.93 eV off (root mean square). Half of the valence offsets were within 0.38 eV, but 19 missed by over 1 eV, and the worst by 3.9 eV. Sorted afterwards, those with a face that is said to be made neutral by a partly filled plane, or with a warning of a field, did no better than predicting no change, and those with a gap of over 6 eV were about 1.2 eV off. The work and the dipole are unchecked. About a fifth of the library was added after this comparison: most of its magnets, ordered alloys and semimetals, every crystal of over 24 atoms, and those with Pr, Nd or a noble gas.", "properties": {"valence offset": {"bar": "missed, with a mean error in a change of 0.92 eV, against a bar of 0.35 and 1.76 for predicting no change", "least_change_taken_as_resolved": "0.95 eV"}, "conduction offset": {"bar": "missed, with a mean error in a change of 0.70 eV, against a bar of 0.35 and 1.42 for predicting no change", "least_change_taken_as_resolved": "0.95 eV"}}}, "warnings": ["Nothing tests how far the two crystals would react in time, or whether this interface could be grown. Other faces, endings or oxygen contents can give very different values."], "substrate": {"formula": "SnS", "space_group": "Pnma", "lattice_lengths_A": [11.164, 3.962, 4.426], "face": "(100)", "cells_in_the_ending": 1, "outer_planes_before_relaxing": "Sn, S at 0.3 Å, S at 2.6 Å, Sn at 2.9 Å", "on_the_relaxed_bare_face": "each element's outermost atom lies at a depth of 0.0 Å for Sn and 0.4 Å for S", "hse06_gap_eV": 1.23, "r2scan_rvv10_gap_without_spin_orbit_coupling_eV": 1.05, "spin_orbit_coupling_included": true, "bare_ionisation_energy_eV": 4.74, "bare_electron_affinity_eV": 3.51}, "film": {"formula": "Sc2Si2O7", "space_group": "C2/m", "lattice_lengths_A": [6.513, 8.496, 4.681], "face": "(010)", "cells_in_the_ending": 1, "outer_planes_before_relaxing": "ScO₂, Si₂O₃ at 1.6 Å, ScO₂ at 3.1 Å", "on_the_relaxed_bare_face": "each element's outermost atom lies at a depth of 0.0 Å for O, 0.1 Å for Sc and 1.3 Å for Si", "note": "The lattice lengths are the unstrained crystal's, and the bare levels the strained film's.", "hse06_gap_eV": 6.39, "r2scan_rvv10_gap_without_spin_orbit_coupling_eV": 4.94, "spin_orbit_coupling_included": false, "bare_ionisation_energy_eV": 7.15, "bare_electron_affinity_eV": 0.76}, "fit": "3 cells of Sc₂Si₂O₇(010) on 5 of SnS(100), with [10-1] along [02-1], in 87.7 Å² and 245 atoms; the film is strained by +3.0% and −4.5% in the plane and +2.0% along its normal", "values": {"valence_offset_eV": -2.89, "conduction_offset_eV": 2.27, "work_of_separation_J_per_m2": 0.67, "shortest_distance_across_A": 2.33, "interface_dipole_eV": -0.48, "alignment": "straddling (type I), with the lower conduction edge in SnS and the higher valence edge in SnS"}, "standard_errors": {}, "definitions": {"valence_offset_eV": "The film's valence edge less the substrate's.", "conduction_offset_eV": "The film's conduction edge less the substrate's.", "work_of_separation_J_per_m2": "The energy to part the interface into two relaxed slabs, with the film still strained.", "shortest_distance_across_A": "The shortest distance between an atom of the substrate and one of the film.", "interface_dipole_eV": "How far joining raises the film's levels against the substrate's, from where a common vacuum level puts them."}, "search": ["the learned potential PET-MAD, with D3's dispersion, relaxed 32 placings, and has a work of separation of 0.64 J/m² for this one", "SnS ends, before relaxing and in one cell of its face, in Sn, S at 0.3 Å, S at 2.6 Å, Sn at 2.9 Å", "Sc₂Si₂O₇ ends, before relaxing and in one cell of its face, in ScO₂, Si₂O₃ at 1.6 Å, ScO₂ at 3.1 Å"], "other_endings": [], "bonding": "shortest distance across 2.33 Å (O–Sn, the film's atom first); contacts within 1.17 times their covalent radii and 0.7 Å of both atoms' shortest: O–Sn 1.1 per nm² at 2.33 Å, Sc–S 3.4 per nm² at 2.64–2.86 Å, Sc–Sn 2.3 per nm² at 3.26–3.54 Å", "structure": {"cell_A": [[-7.924, 4.426, 0.0], [-3.962, -8.852, 0.0], [0.0, 0.0, 56.0]], "symbols": "Sn S S Sn Sn S S Sn Sn S S Sn Sn S S Sn Sn S S Sn Sn S S Sn Sn S S Sn Sn S S Sn Sn S S Sn Sn S S Sn Sn S S Sn Sn S S Sn Sn S S Sn Sn S S Sn Sn S S Sn Sn S S Sn Sn S S Sn Sn S S Sn Sn S S Sn Sn S S Sn Sc O O Si Si O O O O O Sc Sc O O Si Si O O O O O Sc Sc O O Si Si O O O O O Sc Sc O O Si Si O O O O O Sc Sc O O Si Si O O O O O Sc Sc O O Si Si O O O O O Sc Sc O O Si Si O O O O O Sc Sc O O Si Si O O O O O Sc Sc O O Si Si O O O O O Sc Sc O O Si Si O O O O O Sc Sc O O Si Si O O O O O Sc Sc O O Si Si O O O O O Sc Sc O O Si Si O O O O O Sc Sc O O Si Si O O O O O Sc Sc O O Si Si O O O O O Sc", "substrate_atoms": 80, "positions_from_the_learned_potential_A": [[-4.96, -0.46, 6.88], [-6.94, -2.19, 7.24], [-4.96, 0.01, 9.44], [-6.94, -2.69, 9.79], [-4.95, -1.66, 12.49], [-6.93, -4.36, 12.83], [-4.95, -2.14, 15.08], [-6.93, -3.87, 15.42], [-4.95, -0.56, 18.07], [-6.93, -2.28, 18.42], [-4.95, -0.07, 20.66], [-6.93, -2.77, 21.01], [-5.05, -1.63, 23.66], [-6.91, -4.31, 24.03], [-4.88, -2.08, 26.22], [-6.77, -3.64, 26.84], [-8.92, -4.88, 6.88], [-6.94, 2.23, 7.24], [-8.92, -4.42, 9.44], [-6.94, 1.74, 9.79], [-8.91, -6.08, 12.49], [-6.93, 0.07, 12.83], [-4.95, 2.28, 15.08], [-6.93, 0.56, 15.42], [-8.91, -4.98, 18.07], [-6.93, 2.14, 18.42], [-8.91, -4.5, 20.66], [-6.93, 1.66, 21.01], [-8.84, -6.03, 23.77], [-6.94, 0.13, 24.1], [-4.84, 2.25, 26.49], [-7.0, 0.84, 27.16], [-1.0, -0.46, 6.88], [-2.98, -2.19, 7.24], [-1.0, 0.01, 9.44], [-2.98, -2.69, 9.79], [-0.99, -1.66, 12.49], [-2.97, -4.36, 12.83], [-0.99, -2.14, 15.08], [-2.97, -3.87, 15.42], [-0.99, -0.56, 18.07], [-2.97, -2.28, 18.42], [-0.99, -0.07, 20.66], [-2.97, -2.77, 21.01], [-0.94, -1.69, 23.7], [-2.94, -4.32, 23.8], [-1.1, -2.16, 26.33], [-3.13, -4.15, 26.42], [-4.96, -4.88, 6.88], [-6.94, -6.62, 7.24], [-4.96, -4.42, 9.44], [-6.94, -7.11, 9.79], [-4.95, -6.08, 12.49], [-2.97, 0.07, 12.83], [-4.95, -6.57, 15.08], [-2.97, 0.56, 15.42], [-4.95, -4.98, 18.07], [-6.93, -6.71, 18.42], [-4.95, -4.5, 20.66], [-2.97, 1.66, 21.01], [-4.97, -6.02, 23.53], [-2.97, 0.05, 23.87], [-4.9, -6.51, 26.05], [-2.86, 0.51, 26.38], [-8.92, -0.46, 6.88], [-2.98, -6.62, 7.24], [-8.92, 0.01, 9.44], [-10.91, -2.69, 9.79], [-8.91, -1.66, 12.49], [-10.9, -4.36, 12.83], [-8.91, -2.14, 15.08], [-10.9, -3.87, 15.42], [-8.91, -0.56, 18.07], [-10.9, -2.28, 18.42], [-8.91, -0.07, 20.66], [-10.9, -2.77, 21.01], [-8.81, -1.55, 23.62], [-10.85, -4.38, 24.08], [-8.9, -2.16, 26.4], [-10.96, -3.9, 26.66], [-7.29, -5.95, 49.07], [-5.49, -6.91, 49.12], [-3.82, -0.55, 49.12], [-4.43, 0.19, 47.82], [-4.87, -7.65, 47.82], [-11.26, -3.73, 48.0], [-3.73, 1.66, 47.61], [-1.61, -0.28, 47.61], [-4.13, -0.63, 46.44], [-5.17, -6.83, 46.44], [-7.29, -5.95, 46.03], [-3.99, -5.94, 45.02], [-4.59, 2.01, 44.7], [-0.75, -0.62, 44.7], [-1.11, 0.24, 43.37], [-4.23, 1.14, 43.37], [-2.67, 0.7, 43.37], [-4.3, -7.19, 43.37], [-5.0, -0.28, 43.37], [-0.76, -0.61, 42.03], [-4.58, 2.0, 42.03], [-3.99, -5.95, 41.74], [-7.29, -5.95, 40.66], [-5.24, -6.86, 40.38], [-4.06, -0.61, 40.38], [-4.42, 0.24, 39.04], [-4.89, -7.71, 39.04], [-11.26, -3.73, 39.04], [-3.64, 1.67, 39.04], [-1.7, -0.28, 39.04], [-4.06, -0.61, 37.69], [-5.24, -6.86, 37.69], [-7.29, -5.95, 37.41], [-3.99, -5.95, 36.33], [-4.58, 2.0, 36.05], [-0.76, -0.61, 36.05], [-1.11, 0.24, 34.7], [-4.23, 1.14, 34.7], [-2.67, 0.7, 34.7], [-4.3, -7.19, 34.7], [-5.0, -0.28, 34.7], [-0.76, -0.61, 33.36], [-4.58, 2.01, 33.37], [-4.0, -5.94, 33.07], [-7.29, -5.94, 32.02], [-5.23, -6.82, 31.66], [-4.03, -0.63, 31.72], [-4.39, 0.16, 30.34], [-4.92, -7.63, 30.26], [-11.27, -3.63, 30.13], [-3.76, 1.67, 30.45], [-1.59, -0.29, 30.42], [-3.86, -0.61, 29.03], [-5.53, -6.9, 28.97], [-7.41, -5.96, 28.9], [-2.01, -1.52, 49.07], [-8.13, 1.94, 49.12], [-2.49, -4.97, 49.12], [-3.11, -4.24, 47.82], [-7.51, 1.2, 47.82], [-5.97, 0.69, 48.0], [-2.41, -2.76, 47.61], [-8.22, -0.28, 47.61], [-2.81, -5.06, 46.44], [-7.81, 2.02, 46.44], [-2.01, -1.52, 46.03], [-6.63, 2.91, 45.02], [-3.27, -2.42, 44.7], [-7.36, -0.62, 44.7], [-7.72, 0.24, 43.37], [-2.91, -3.28, 43.37], [-9.27, 0.7, 43.37], [-6.94, 1.67, 43.37], [-3.68, -4.7, 43.37], [-7.36, -0.61, 42.03], [-3.26, -2.43, 42.03], [-6.63, 2.91, 41.74], [-2.01, -1.52, 40.66], [-7.89, 2.0, 40.38], [-2.74, -5.03, 40.38], [-3.09, -4.18, 39.04], [-7.53, 1.14, 39.04], [-5.97, 0.7, 39.04], [-2.32, -2.76, 39.04], [-8.3, -0.28, 39.04], [-2.74, -5.03, 37.69], [-7.89, 2.0, 37.69], [-2.01, -1.52, 37.41], [-6.63, 2.91, 36.33], [-3.26, -2.43, 36.05], [-7.36, -0.61, 36.05], [-7.72, 0.24, 34.7], [-2.91, -3.28, 34.7], [-9.27, 0.7, 34.7], [-6.94, 1.67, 34.7], [-3.68, -4.7, 34.7], [-7.35, -0.62, 33.37], [-3.26, -2.43, 33.36], [-6.63, 2.91, 33.09], [-2.0, -1.53, 32.02], [-7.84, 1.99, 31.7], [-2.81, -5.02, 31.67], [-3.12, -4.21, 30.28], [-7.48, 1.15, 30.36], [-5.96, 0.57, 30.26], [-2.34, -2.76, 30.37], [-8.27, -0.28, 30.43], [-2.6, -5.02, 28.98], [-7.87, 1.94, 28.99], [-2.02, -1.47, 28.89], [-8.61, -1.52, 49.07], [-6.81, -2.49, 49.12], [-9.1, -4.97, 49.12], [-9.71, -4.24, 47.82], [-6.19, -3.23, 47.82], [-4.65, -3.73, 48.0], [-9.01, -2.76, 47.61], [-6.9, -4.7, 47.61], [-9.41, -5.06, 46.44], [-6.49, -2.4, 46.44], [-8.61, -1.52, 46.03], [-5.31, -1.52, 45.02], [-9.88, -2.42, 44.7], [-6.04, -5.05, 44.7], [-6.4, -4.18, 43.37], [-9.51, -3.28, 43.37], [-7.95, -3.73, 43.37], [-5.62, -2.76, 43.37], [-10.28, -4.7, 43.37], [-6.04, -5.03, 42.03], [-9.87, -2.43, 42.03], [-5.31, -1.52, 41.74], [-8.61, -1.52, 40.66], [-6.57, -2.43, 40.38], [-9.34, -5.03, 40.38], [-9.7, -4.18, 39.04], [-6.21, -3.28, 39.04], [-4.65, -3.73, 39.04], [-8.92, -2.76, 39.04], [-6.98, -4.7, 39.04], [-9.34, -5.03, 37.69], [-6.57, -2.43, 37.69], [-8.61, -1.52, 37.41], [-5.31, -1.52, 36.33], [-9.87, -2.43, 36.05], [-6.04, -5.03, 36.05], [-6.4, -4.18, 34.7], [-9.51, -3.28, 34.7], [-7.95, -3.73, 34.7], [-5.62, -2.76, 34.7], [-10.28, -4.7, 34.7], [-6.04, -5.03, 33.36], [-9.88, -2.41, 33.37], [-5.3, -1.53, 33.08], [-8.63, -1.5, 32.05], [-6.5, -2.38, 31.62], [-9.44, -5.04, 31.67], [-9.75, -4.19, 30.31], [-6.21, -3.24, 30.27], [-4.65, -3.69, 30.12], [-8.99, -2.75, 30.49], [-6.93, -4.7, 30.41], [-9.2, -4.93, 29.0], [-6.78, -2.49, 28.93], [-8.7, -1.54, 28.95]], "relaxed_positions_A": [[-4.96, -0.46, 6.88], [-6.94, -2.19, 7.24], [-4.96, 0.01, 9.44], [-6.94, -2.69, 9.79], [-4.95, -1.66, 12.49], [-6.93, -4.36, 12.83], [-4.95, -2.14, 15.08], [-6.93, -3.87, 15.42], [-4.95, -0.56, 18.07], [-6.93, -2.28, 18.42], [-4.95, -0.07, 20.66], [-6.93, -2.77, 21.01], [-5.06, -1.61, 23.64], [-6.93, -4.33, 24.06], [-4.9, -2.08, 26.21], [-6.78, -3.66, 26.81], [-8.92, -4.88, 6.88], [-6.94, 2.23, 7.24], [-8.92, -4.42, 9.44], [-6.94, 1.74, 9.79], [-8.91, -6.08, 12.49], [-6.93, 0.07, 12.83], [-4.95, 2.28, 15.08], [-6.93, 0.56, 15.42], [-8.91, -4.98, 18.07], [-6.93, 2.14, 18.42], [-8.91, -4.5, 20.66], [-6.93, 1.66, 21.01], [-8.85, -6.05, 23.75], [-6.96, 0.13, 24.14], [-4.85, 2.19, 26.5], [-7.04, 0.81, 27.12], [-1.0, -0.46, 6.88], [-2.98, -2.19, 7.24], [-1.0, 0.01, 9.44], [-2.98, -2.69, 9.79], [-0.99, -1.66, 12.49], [-2.97, -4.36, 12.83], [-0.99, -2.14, 15.08], [-2.97, -3.87, 15.42], [-0.99, -0.56, 18.07], [-2.97, -2.28, 18.42], [-0.99, -0.07, 20.66], [-2.97, -2.77, 21.01], [-0.95, -1.7, 23.65], [-2.95, -4.33, 23.82], [-1.13, -2.2, 26.29], [-3.17, -4.17, 26.44], [-4.96, -4.88, 6.88], [-6.94, -6.62, 7.24], [-4.96, -4.42, 9.44], [-6.94, -7.11, 9.79], [-4.95, -6.08, 12.49], [-2.97, 0.07, 12.83], [-4.95, -6.57, 15.08], [-2.97, 0.56, 15.42], [-4.95, -4.98, 18.07], [-6.93, -6.71, 18.42], [-4.95, -4.5, 20.66], [-2.97, 1.66, 21.01], [-4.98, -6.01, 23.49], [-2.98, 0.04, 23.87], [-4.9, -6.55, 26.01], [-2.85, 0.48, 26.38], [-8.92, -0.46, 6.88], [-2.98, -6.62, 7.24], [-8.92, 0.01, 9.44], [-10.91, -2.69, 9.79], [-8.91, -1.66, 12.49], [-10.9, -4.36, 12.83], [-8.91, -2.14, 15.08], [-10.9, -3.87, 15.42], [-8.91, -0.56, 18.07], [-10.9, -2.28, 18.42], [-8.91, -0.07, 20.66], [-10.9, -2.77, 21.01], [-8.83, -1.54, 23.59], [-10.85, -4.42, 24.09], [-8.93, -2.21, 26.39], [-10.97, -3.95, 26.68], [-7.29, -5.93, 49.05], [-5.48, -6.9, 49.1], [-3.81, -0.53, 49.1], [-4.43, 0.2, 47.81], [-4.87, -7.64, 47.81], [-11.25, -3.72, 47.98], [-3.72, 1.68, 47.59], [-1.61, -0.26, 47.59], [-4.13, -0.62, 46.42], [-5.17, -6.81, 46.42], [-7.29, -5.93, 46.01], [-3.99, -5.93, 45.0], [-4.59, 2.02, 44.68], [-0.75, -0.61, 44.68], [-1.11, 0.26, 43.35], [-4.23, 1.16, 43.35], [-2.67, 0.71, 43.35], [-4.3, -7.17, 43.35], [-5.0, -0.26, 43.35], [-0.75, -0.59, 42.01], [-4.58, 2.01, 42.01], [-3.99, -5.93, 41.73], [-7.29, -5.93, 40.65], [-5.24, -6.84, 40.36], [-4.06, -0.59, 40.36], [-4.41, 0.26, 39.02], [-4.89, -7.69, 39.02], [-11.25, -3.71, 39.02], [-3.64, 1.68, 39.02], [-1.7, -0.26, 39.02], [-4.06, -0.59, 37.68], [-5.24, -6.84, 37.68], [-7.29, -5.93, 37.39], [-3.99, -5.93, 36.31], [-4.58, 2.01, 36.03], [-0.76, -0.59, 36.03], [-1.11, 0.26, 34.69], [-4.23, 1.16, 34.69], [-2.67, 0.71, 34.68], [-4.3, -7.17, 34.69], [-5.0, -0.26, 34.69], [-0.75, -0.6, 33.35], [-4.58, 2.03, 33.36], [-4.0, -5.93, 33.05], [-7.29, -5.93, 32.0], [-5.23, -6.82, 31.65], [-4.02, -0.61, 31.71], [-4.39, 0.18, 30.32], [-4.91, -7.61, 30.25], [-11.26, -3.6, 30.14], [-3.75, 1.68, 30.43], [-1.58, -0.28, 30.4], [-3.86, -0.62, 29.03], [-5.53, -6.88, 28.96], [-7.41, -5.94, 28.88], [-2.01, -1.51, 49.05], [-8.13, 1.95, 49.1], [-2.49, -4.96, 49.1], [-3.11, -4.22, 47.81], [-7.51, 1.21, 47.81], [-5.97, 0.71, 47.98], [-2.4, -2.75, 47.59], [-8.21, -0.26, 47.59], [-2.81, -5.05, 46.42], [-7.81, 2.04, 46.42], [-2.01, -1.51, 46.01], [-6.63, 2.92, 45.0], [-3.27, -2.4, 44.68], [-7.35, -0.61, 44.68], [-7.71, 0.26, 43.35], [-2.9, -3.27, 43.35], [-9.27, 0.71, 43.35], [-6.94, 1.68, 43.35], [-3.68, -4.69, 43.35], [-7.36, -0.59, 42.01], [-3.26, -2.41, 42.01], [-6.63, 2.92, 41.73], [-2.01, -1.5, 40.65], [-7.88, 2.01, 40.36], [-2.74, -5.02, 40.36], [-3.09, -4.17, 39.02], [-7.53, 1.16, 39.02], [-5.97, 0.71, 39.02], [-2.32, -2.75, 39.02], [-8.3, -0.26, 39.02], [-2.74, -5.02, 37.68], [-7.88, 2.01, 37.68], [-2.01, -1.51, 37.39], [-6.63, 2.92, 36.31], [-3.26, -2.42, 36.03], [-7.36, -0.59, 36.03], [-7.71, 0.26, 34.69], [-2.9, -3.27, 34.69], [-9.27, 0.71, 34.68], [-6.94, 1.68, 34.69], [-3.68, -4.69, 34.69], [-7.34, -0.6, 33.36], [-3.26, -2.42, 33.35], [-6.63, 2.93, 33.06], [-2.0, -1.51, 31.99], [-7.84, 2.0, 31.68], [-2.8, -4.99, 31.66], [-3.1, -4.19, 30.26], [-7.48, 1.16, 30.34], [-5.96, 0.6, 30.25], [-2.34, -2.74, 30.34], [-8.27, -0.26, 30.42], [-2.57, -5.01, 28.97], [-7.88, 1.96, 28.97], [-2.0, -1.45, 28.85], [-8.61, -1.51, 49.05], [-6.81, -2.47, 49.1], [-9.09, -4.96, 49.1], [-9.71, -4.22, 47.81], [-6.19, -3.21, 47.81], [-4.65, -3.72, 47.98], [-9.01, -2.75, 47.59], [-6.89, -4.69, 47.59], [-9.41, -5.05, 46.42], [-6.49, -2.39, 46.42], [-8.61, -1.51, 46.01], [-5.31, -1.5, 45.0], [-9.87, -2.4, 44.68], [-6.03, -5.03, 44.68], [-6.39, -4.17, 43.35], [-9.51, -3.27, 43.35], [-7.95, -3.71, 43.35], [-5.62, -2.75, 43.35], [-10.28, -4.69, 43.35], [-6.04, -5.02, 42.01], [-9.86, -2.41, 42.01], [-5.31, -1.51, 41.73], [-8.61, -1.5, 40.65], [-6.56, -2.42, 40.36], [-9.34, -5.02, 40.36], [-9.69, -4.17, 39.02], [-6.21, -3.27, 39.02], [-4.65, -3.71, 39.02], [-8.92, -2.75, 39.02], [-6.98, -4.69, 39.02], [-9.34, -5.02, 37.68], [-6.56, -2.41, 37.68], [-8.61, -1.51, 37.39], [-5.31, -1.5, 36.31], [-9.86, -2.42, 36.03], [-6.04, -5.02, 36.03], [-6.39, -4.17, 34.69], [-9.51, -3.27, 34.69], [-7.95, -3.71, 34.68], [-5.62, -2.75, 34.69], [-10.28, -4.69, 34.69], [-6.03, -5.02, 33.35], [-9.88, -2.4, 33.36], [-5.29, -1.51, 33.05], [-8.62, -1.48, 32.03], [-6.48, -2.37, 31.61], [-9.43, -5.01, 31.67], [-9.74, -4.17, 30.31], [-6.2, -3.24, 30.25], [-4.64, -3.69, 30.1], [-8.97, -2.73, 30.47], [-6.93, -4.69, 30.4], [-9.2, -4.91, 28.99], [-6.77, -2.49, 28.92], [-8.67, -1.53, 28.92]], "largest_force_eV_per_A": 0.055}, "run_times": ["structure search with the learned potential PET-MAD and D3 (245 atoms): 952 s on 16 vCPUs (AMD EPYC).", "r²SCAN+rVV10 potentials and edges of a bulk crystal in our DFT code, 2 runs (8 to 11 atoms): 5 to 8 s each on 16 vCPUs (AMD EPYC, Intel Xeon).", "HSE06 band edges of a bulk crystal in our DFT code, 2 runs (8 to 11 atoms): 7 to 20 s each on 16 vCPUs (AMD EPYC, Intel Xeon).", "r²SCAN+rVV10 relaxation of a slab in our DFT code, 3 runs (80 to 245 atoms): 81 to 720 s each on 16 vCPUs (Intel Xeon).", "r²SCAN+rVV10 single point of a slab in our DFT code, 3 runs (80 to 245 atoms): 68 to 602 s each on 16 vCPUs (Intel Xeon)."]}